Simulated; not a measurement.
{"material": "Pnma NiGe(001) on 4H SiC(11-20)", "family": "metals on semiconductors and insulators", "design": {"substrate": "SiC 4H", "film": "NiGe", "fit": 1}, "method": "One abrupt interface between two stoichiometric slabs in vacuum, at 0 K, with the film strained to the substrate. Indices are on the axes of each space group's standard setting. Each crystal was relaxed beforehand in r²SCAN+rVV10 in VASP. The learned potential PET-MAD ranked its faces and endings, and with D3 chose the arrangement, and but for magnetic metals and some other magnets set the film's thinning and inner displacements and each slab's far face, which DFT holds as they are. r²SCAN+rVV10 in our DFT code (PAW, 480 eV, dipole correction) relaxed up to 6 Å on each side of the interface, and the same atoms of each slab alone, for up to three pairs of endings. The values are those of the pair with the highest work of separation less the cost of its two cuts, which is the potential's less what the bare slabs gain in DFT. Band edges are those of the unstrained bulk crystals in HSE06, plus any spin–orbit shift from r²SCAN in VASP, lined up by the atoms' potentials in each slab's middle, and followed to the interface along any field there.", "check_against_measurements": {"summary": "The barriers were compared with published measurements on 249 pairs, whatever face was measured and with a pair's two barriers related by its measured gap, and were 0.45 eV off for electrons and 0.53 for holes (root mean square), with the largest misses on wide gaps. Their differences between two substrates under one metal beat predicting none, though for electrons only narrowly without the gaps of over 5 eV, but those between two metals on one substrate didn't: they were 0.44 eV off against 0.38, though 70% of those measured at 0.2 eV or more had the right sign. The works were compared with those of 62 pairs, mostly from liquid drops on ceramics or glass and then raised by 28% (the median by which the solid metals' calculated surface energies exceed their liquids' measured surface tensions), and were 0.76 J/m² too high on average, most of all on nitrides, SiC and diamond, and their differences were worse than predicting none (1.04 against 0.54 J/m²). The dipole is unchecked. Where two metals' barriers were calculated to differ by 0.65 eV or more, the measured difference was typically a third of that, so a ranking of metals is the calculation's, and may not hold in real contacts. The 25 electron barriers that were calculated at 0.6 eV or less, with 1.5 eV or more for holes, were 0.5 eV too low on average. About a fifth of the library was added after this comparison: most of its magnets, ordered alloys and semimetals, every crystal of over 24 atoms, and those with Pr, Nd or a noble gas. Eleven electron barriers with those metals, seven of them Cr's, were then 0.77 eV off, or 0.43 without Cr on BN, which was 2.2 eV too low. Three more were stopped unfinished.", "properties": {"electron barrier": {"bar": "missed, with an error in a change of substrate of 0.63 eV, against a bar of 0.40 and 1.31 for predicting no change", "least_change_taken_as_resolved": "0.65 eV"}, "hole barrier": {"bar": "missed, with an error in a change of substrate of 0.80 eV, against a bar of 0.40 and 1.71 for predicting no change", "least_change_taken_as_resolved": "0.8 eV"}}, "failed": {"a barrier's change between two metals on one substrate": "an error of 0.44 eV, against a bar of 0.40 and 0.38 for predicting no change", "work of separation": "an error in a change of 1.04 J/m², against a bar of 0.45 and 0.54 for predicting no change"}}, "known_limit": "Against measurements of liquid metals on crystals with a gap, this method's works of separation did worse than predicting no change. They are those of ideal, clean faces, and can be many times the measured ones, above all on diamond, SiC and nitrides.", "warnings": ["Nothing tests whether the two crystals would react, or whether this interface could be grown. Other faces, endings or oxygen contents can give very different values."], "caution": "Some of these results are doubtful; see the notes after them.", "substrate": {"formula": "SiC", "space_group": "P6_3mc (4H)", "lattice_lengths_A": [3.074, 3.074, 10.063], "face": "(11-20)", "cells_in_the_ending": 1, "outer_planes_before_relaxing": "Si₄C₄, Si₄C₄ at 1.5 Å", "hse06_gap_eV": 3.14, "r2scan_rvv10_gap_without_spin_orbit_coupling_eV": 2.57, "spin_orbit_coupling_included": false, "bare_ionisation_energy_eV": 6.57, "bare_electron_affinity_eV": 3.43}, "film": {"formula": "NiGe", "space_group": "Pnma", "lattice_lengths_A": [5.315, 3.426, 5.777], "face": "(001)", "cells_in_the_ending": 1, "outer_planes_before_relaxing": "Ge, Ni at 0.6 Å, Ni at 1.3 Å, Ge at 1.9 Å", "note": "The lattice lengths are the unstrained crystal's, and the bare levels the strained film's.", "bare_work_function_eV": 4.63}, "fit": "3 cells of NiGe(001) on 1 of SiC(11-20), with [100] along [1-100], in 53.6 Å² and 144 atoms; the film is strained by +0.2% and −2.1% in the plane and +1.2% along its normal", "values": {"electron_barrier_eV": 1.32, "hole_barrier_eV": 1.82, "work_of_separation_J_per_m2": 2.5, "shortest_distance_across_A": 1.99, "interface_dipole_eV": -0.12}, "standard_errors": {}, "definitions": {"electron_barrier_eV": "The substrate's conduction edge less the Fermi level.", "hole_barrier_eV": "The Fermi level less the substrate's valence edge.", "work_of_separation_J_per_m2": "The energy to part the interface into two relaxed slabs, with the film still strained.", "shortest_distance_across_A": "The shortest distance between an atom of the substrate and one of the film.", "interface_dipole_eV": "How far joining raises the film's levels against the substrate's, from where a common vacuum level puts them."}, "search": ["the learned potential PET-MAD, with D3's dispersion, relaxed 32 placings, and has a work of separation of 2.59 J/m² for this one", "SiC ends, before relaxing and in one cell of its face, in Si₄C₄, Si₄C₄ at 1.5 Å", "NiGe ends, before relaxing and in one cell of its face, in Ge, Ni at 0.6 Å, Ni at 1.3 Å, Ge at 1.9 Å"], "other_endings": [], "bonding": "shortest distance across 1.99 Å (Ge–C, the film's atom first); contacts within 1.17 times their covalent radii and 0.7 Å of both atoms' shortest: Ge–C 5.6 per nm² at 1.99–2.08 Å, Ni–C 1.9 per nm² at 2.07 Å, Ni–Si 5.6 per nm² at 2.29–2.47 Å, Ge–Si 1.9 per nm² at 2.45 Å", "structure": {"cell_A": [[5.324, 0.0, 0.0], [0.0, 10.063, 0.0], [0.0, 0.0, 43.2]], "symbols": "Si Si Si Si C C C C Si Si Si Si C C C C Si Si Si Si C C C C Si Si Si Si C C C C Si Si Si Si C C C C Si Si Si Si C C C C Si Si Si Si C C C C Si Si Si Si C C C C Si Si Si Si C C C C Si Si Si Si C C C C Si Si Si Si C C C C Si Si Si Si C C C C Ge Ni Ni Ge Ge Ni Ni Ge Ge Ni Ni Ge Ge Ni Ni Ge Ge Ni Ni Ge Ge Ni Ni Ge Ge Ni Ni Ge Ge Ni Ni Ge Ge Ni Ni Ge Ge Ni Ni Ge Ge Ni Ni Ge Ge Ni Ni Ge", "substrate_atoms": 96, "positions_from_the_learned_potential_A": [[2.85, 0.12, 7.38], [2.47, 5.15, 7.38], [1.08, 2.62, 7.4], [4.24, 7.65, 7.41], [2.64, 1.85, 7.14], [2.68, 6.88, 7.14], [0.9, 4.35, 7.22], [4.42, 9.38, 7.22], [0.02, 10.05, 8.65], [5.3, 5.02, 8.65], [3.54, 2.51, 8.63], [1.78, 7.54, 8.63], [5.3, 1.87, 8.67], [0.02, 6.9, 8.67], [3.55, 4.39, 8.67], [1.77, 9.42, 8.67], [2.67, 10.06, 10.24], [2.65, 5.03, 10.24], [0.88, 2.52, 10.24], [4.44, 7.55, 10.24], [2.66, 1.89, 10.21], [2.66, 6.92, 10.21], [0.87, 4.41, 10.22], [4.45, 9.44, 10.23], [0.0, 10.06, 11.76], [5.32, 5.03, 11.76], [3.55, 2.51, 11.76], [1.78, 7.54, 11.76], [5.32, 1.88, 11.76], [0.0, 6.91, 11.76], [3.55, 4.41, 11.76], [1.78, 9.44, 11.76], [2.66, 10.06, 13.3], [2.66, 5.03, 13.3], [0.89, 2.52, 13.3], [4.44, 7.55, 13.3], [2.66, 1.88, 13.3], [2.66, 6.92, 13.3], [0.89, 4.41, 13.3], [4.44, 9.44, 13.3], [0.0, 10.06, 14.83], [0.0, 5.03, 14.83], [3.55, 2.52, 14.83], [1.77, 7.55, 14.83], [0.0, 1.88, 14.83], [0.0, 6.92, 14.83], [3.55, 4.41, 14.83], [1.77, 9.44, 14.83], [2.66, 10.06, 16.37], [2.66, 5.03, 16.37], [0.89, 2.52, 16.37], [4.44, 7.55, 16.37], [2.66, 1.88, 16.37], [2.66, 6.92, 16.37], [0.89, 4.41, 16.37], [4.44, 9.44, 16.37], [0.0, 10.06, 17.91], [0.0, 5.03, 17.91], [3.55, 2.52, 17.91], [1.77, 7.55, 17.91], [0.0, 1.88, 17.91], [0.0, 6.92, 17.91], [3.55, 4.41, 17.91], [1.77, 9.44, 17.91], [2.66, 10.06, 19.43], [2.67, 5.03, 19.44], [0.89, 2.51, 19.43], [4.43, 7.54, 19.45], [2.66, 1.88, 19.44], [2.66, 6.91, 19.45], [0.89, 4.41, 19.45], [4.43, 9.44, 19.44], [5.32, 10.05, 20.97], [0.01, 5.03, 20.98], [3.56, 2.51, 20.96], [1.76, 7.54, 20.99], [0.0, 1.88, 20.97], [5.31, 6.91, 21.0], [3.56, 4.4, 20.98], [1.77, 9.44, 20.96], [2.66, 10.06, 22.48], [2.69, 5.04, 22.51], [0.89, 2.5, 22.49], [4.41, 7.54, 22.55], [2.67, 1.88, 22.49], [2.64, 6.9, 22.54], [0.93, 4.39, 22.53], [4.42, 9.43, 22.51], [0.01, 10.05, 24.01], [0.01, 5.11, 23.99], [3.55, 2.55, 24.02], [1.65, 7.53, 24.04], [5.32, 1.87, 24.04], [5.25, 6.94, 24.08], [3.64, 4.42, 24.03], [1.74, 9.39, 23.94], [0.82, 7.52, 36.06], [4.63, 9.19, 35.47], [1.9, 9.2, 34.87], [3.49, 7.52, 34.31], [0.24, 9.2, 33.26], [1.85, 7.52, 32.63], [4.49, 7.52, 31.99], [2.88, 9.19, 31.32], [0.84, 7.51, 30.38], [4.55, 9.14, 29.66], [1.89, 9.16, 29.05], [3.51, 7.52, 28.26], [0.29, 9.08, 27.32], [1.92, 7.47, 26.55], [4.5, 7.44, 25.93], [2.82, 9.46, 25.61], [0.82, 0.81, 36.06], [4.63, 2.48, 35.47], [1.9, 2.49, 34.87], [3.49, 0.81, 34.31], [0.24, 2.49, 33.26], [1.85, 0.81, 32.63], [4.49, 0.81, 31.99], [2.88, 2.49, 31.32], [0.83, 0.78, 30.36], [4.55, 2.52, 29.78], [1.86, 2.5, 29.1], [3.53, 0.81, 28.47], [0.07, 2.49, 27.57], [1.76, 0.87, 27.08], [4.63, 0.77, 26.06], [1.5, 2.39, 25.37], [0.82, 4.16, 36.06], [4.63, 5.84, 35.47], [1.9, 5.84, 34.87], [3.49, 4.16, 34.31], [0.24, 5.84, 33.26], [1.85, 4.16, 32.63], [4.49, 4.16, 31.99], [2.88, 5.84, 31.32], [0.84, 4.21, 30.37], [4.54, 5.88, 29.66], [1.88, 5.87, 29.02], [3.49, 4.17, 28.39], [0.22, 5.9, 27.39], [1.71, 4.09, 26.95], [4.62, 4.2, 26.06], [2.79, 5.56, 25.56]], "relaxed_positions_A": [[2.85, 0.12, 7.38], [2.47, 5.15, 7.38], [1.08, 2.62, 7.4], [4.24, 7.65, 7.41], [2.64, 1.85, 7.14], [2.68, 6.88, 7.14], [0.9, 4.35, 7.22], [4.42, 9.38, 7.22], [0.02, 10.05, 8.65], [5.3, 5.02, 8.65], [3.54, 2.51, 8.63], [1.78, 7.54, 8.63], [5.3, 1.87, 8.67], [0.02, 6.9, 8.67], [3.55, 4.39, 8.67], [1.77, 9.42, 8.67], [2.67, 10.06, 10.24], [2.65, 5.03, 10.24], [0.88, 2.52, 10.24], [4.44, 7.55, 10.24], [2.66, 1.89, 10.21], [2.66, 6.92, 10.21], [0.87, 4.41, 10.22], [4.45, 9.44, 10.23], [0.0, 10.06, 11.76], [5.32, 5.03, 11.76], [3.55, 2.51, 11.76], [1.78, 7.54, 11.76], [5.32, 1.88, 11.76], [0.0, 6.91, 11.76], [3.55, 4.41, 11.76], [1.78, 9.44, 11.76], [2.66, 10.06, 13.3], [2.66, 5.03, 13.3], [0.89, 2.52, 13.3], [4.44, 7.55, 13.3], [2.66, 1.88, 13.3], [2.66, 6.92, 13.3], [0.89, 4.41, 13.3], [4.44, 9.44, 13.3], [0.0, 10.06, 14.83], [0.0, 5.03, 14.83], [3.55, 2.52, 14.83], [1.77, 7.55, 14.83], [0.0, 1.88, 14.83], [0.0, 6.92, 14.83], [3.55, 4.41, 14.83], [1.77, 9.44, 14.83], [2.66, 10.06, 16.37], [2.66, 5.03, 16.37], [0.89, 2.52, 16.37], [4.44, 7.55, 16.37], [2.66, 1.88, 16.37], [2.66, 6.92, 16.37], [0.89, 4.41, 16.37], [4.44, 9.44, 16.37], [0.0, 10.06, 17.91], [0.0, 5.03, 17.91], [3.55, 2.52, 17.91], [1.77, 7.55, 17.91], [0.0, 1.88, 17.91], [0.0, 6.92, 17.91], [3.55, 4.41, 17.91], [1.77, 9.44, 17.91], [2.66, 10.06, 19.44], [2.66, 5.03, 19.44], [0.89, 2.52, 19.44], [4.43, 7.54, 19.45], [2.66, 1.88, 19.43], [2.66, 6.92, 19.45], [0.89, 4.41, 19.45], [4.43, 9.44, 19.45], [5.32, 10.06, 20.98], [0.0, 5.04, 20.99], [3.55, 2.52, 20.96], [1.76, 7.55, 21.0], [-0.0, 1.88, 20.97], [5.31, 6.92, 21.0], [3.56, 4.41, 20.98], [1.77, 9.44, 20.96], [2.66, 10.06, 22.49], [2.68, 5.04, 22.51], [0.89, 2.51, 22.5], [4.4, 7.55, 22.55], [2.66, 1.88, 22.48], [2.64, 6.91, 22.55], [0.92, 4.4, 22.55], [4.42, 9.44, 22.52], [0.01, 10.05, 24.04], [-0.0, 5.12, 24.03], [3.54, 2.56, 24.02], [1.66, 7.54, 24.07], [5.32, 1.88, 24.06], [5.26, 6.95, 24.07], [3.62, 4.43, 24.02], [1.75, 9.4, 23.95], [0.82, 7.51, 36.12], [4.63, 9.19, 35.52], [1.9, 9.19, 34.93], [3.49, 7.52, 34.37], [0.24, 9.19, 33.31], [1.85, 7.51, 32.69], [4.49, 7.52, 32.05], [2.88, 9.19, 31.38], [0.85, 7.5, 30.43], [4.55, 9.12, 29.7], [1.89, 9.18, 29.14], [3.51, 7.52, 28.27], [0.35, 9.07, 27.37], [1.94, 7.46, 26.52], [4.57, 7.52, 25.94], [2.79, 9.51, 25.65], [0.82, 0.8, 36.12], [4.63, 2.48, 35.52], [1.9, 2.48, 34.93], [3.49, 0.81, 34.37], [0.24, 2.49, 33.31], [1.85, 0.81, 32.69], [4.49, 0.81, 32.05], [2.88, 2.48, 31.38], [0.82, 0.78, 30.43], [4.55, 2.49, 29.85], [1.85, 2.5, 29.16], [3.53, 0.81, 28.51], [0.05, 2.47, 27.61], [1.74, 0.88, 27.14], [4.65, 0.7, 26.11], [1.51, 2.38, 25.4], [0.82, 4.16, 36.12], [4.63, 5.84, 35.52], [1.9, 5.84, 34.93], [3.49, 4.16, 34.37], [0.24, 5.84, 33.31], [1.85, 4.16, 32.69], [4.49, 4.16, 32.05], [2.88, 5.84, 31.38], [0.83, 4.21, 30.43], [4.53, 5.88, 29.69], [1.88, 5.85, 29.06], [3.5, 4.15, 28.42], [0.24, 5.93, 27.38], [1.71, 4.09, 26.99], [4.66, 4.21, 26.11], [2.83, 5.54, 25.59]], "largest_force_eV_per_A": 0.062}, "notes_on_the_results": {"warnings": ["The joined cell has rearranged, moving an atom of Ge in NiGe by 1.4 Å, and another search could end elsewhere."]}, "run_times": ["structure search with the learned potential PET-MAD and D3 (144 atoms): 569 s on 16 vCPUs (AMD EPYC).", "r²SCAN+rVV10 potentials and edges of a bulk crystal in our DFT code (8 atoms): 9 s on 16 vCPUs (AMD EPYC).", "HSE06 band edges of a bulk crystal in our DFT code (8 atoms): 6 s on 16 vCPUs (AMD EPYC).", "r²SCAN+rVV10 relaxation of a slab in our DFT code, 3 runs (48 to 144 atoms): 67 to 320 s each on 16 vCPUs (AMD EPYC, Intel Xeon).", "r²SCAN+rVV10 single point of a slab in our DFT code, 3 runs (48 to 144 atoms): 49 to 208 s each on 16 vCPUs (AMD EPYC, Intel Xeon)."]}